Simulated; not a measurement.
{"series": "Wet etching by water, with 3 further water molecules: Si–OH, with H or GeH₃ on the centre", "what_changes": "the number of GeH₃ groups on the centre", "about": "These values are gathered from the members' own records, and the series may have further members that aren't given here. A pair of members is compared in the methods that have both. The methods disagree on it if two put it in opposite orders, each by more than any stated margin, and it's otherwise too close to tell if one is within that margin. Signs are counted likewise. A percentage is null where the mean size is within the margin. Agreement between methods doesn't show that they're right.", "quantities": [{"quantity": "the free-energy barrier at 25 °C, in kJ/mol, as the largest rise from the separate reactants, their complex or an intermediate", "methods_and_checks": ["Each cluster is a free molecule, whose name gives the bond that breaks after a dash, or as atoms 1 and 2 of its SMILES, and one step's rate isn't a film's etch rate. The functionals' values are def2-TZVPD single points by PySCF 2.15.1, in SMD water unless another continuum is named, on B3LYP-D4's structures, which a learned potential proposed, and with B3LYP-D4's vibrations. Any CCSD(T) is Psi4 1.11's DLPNO, with MP2's correction to the basis limit and ωB97M-V's solvation. The separate reactants are the cluster alone, and the etchant with its waters, each at 1 mol/L but for water, which is pure. Every method's barrier is along the path whose top is the lowest found by ωB97M-V, though it may start from a minimum beside that path, and every method's highest free energy is on that same path, which needn't be the lowest by the other methods. These calculations missed their check against measurements. ωB97M-V's barriers are 13 kJ/mol (17%) off on average for molecules in water, and order 49 of 53 clearly different pairs rightly, but its differences are about as far off as the measured ones are large. Against films' etch rates it's 27 kJ/mol (30%) off for Si, Ge and their compounds, and 44 (54%) too low for metals' oxides. It orders only 24 of 35 clear pairs of films rightly, and wrongly makes nitride faster than silica in dilute HF, and Ge slower than Si in H₂O₂."], "members": [{"member": "SiH₃–OH", "note": "Associative.", "ωB97M-V": 94.6, "PBE0-D3(BJ)": 85.6, "r²SCAN-D4": 79.4, "LC-ωPBE-D3(BJ)": 90.5, "CCSD(T)": 108.4, "ωB97M-V in C-PCM": 101.2}, {"member": "SiH(GeH₃)₂–OH", "note": "Associative.", "ωB97M-V": 90.1, "PBE0-D3(BJ)": 82.4, "r²SCAN-D4": 76.9, "LC-ωPBE-D3(BJ)": 96.3, "ωB97M-V in C-PCM": 97.3}, {"member": "Si(GeH₃)₃–OH", "note": "Associative. Its record lists a doubt.", "ωB97M-V": 84.1, "PBE0-D3(BJ)": 79.2, "r²SCAN-D4": 72.4, "LC-ωPBE-D3(BJ)": 90.6, "ωB97M-V in C-PCM": 87.8}], "agreement": {"margin": 4.0, "all methods": {"on_each_member's_sign": {"agree": 3, "disagree": 0}, "on_each_pair's_order": {"agree": 0, "disagree": 1, "too_close_to_tell": 2}}, "PBE0-D3(BJ) against ωB97M-V": {"on_each_member's_sign": {"agree": 3, "disagree": 0}, "on_each_pair's_order": {"agree": 1, "disagree": 0, "too_close_to_tell": 2}, "mean_difference": -7.2, "mean_absolute_difference_as_percent_of_the_mean_size": 8.0, "mean_absolute_difference_in_changes_between_members_as_percent_of_their_mean_size": 39.0}, "r²SCAN-D4 against ωB97M-V": {"on_each_member's_sign": {"agree": 3, "disagree": 0}, "on_each_pair's_order": {"agree": 2, "disagree": 0, "too_close_to_tell": 1}, "mean_difference": -13.4, "mean_absolute_difference_as_percent_of_the_mean_size": 14.9, "mean_absolute_difference_in_changes_between_members_as_percent_of_their_mean_size": 33.3}, "LC-ωPBE-D3(BJ) against ωB97M-V": {"on_each_member's_sign": {"agree": 3, "disagree": 0}, "on_each_pair's_order": {"agree": 1, "disagree": 1, "too_close_to_tell": 1}, "mean_difference": 2.87, "mean_absolute_difference_as_percent_of_the_mean_size": 6.2, "mean_absolute_difference_in_changes_between_members_as_percent_of_their_mean_size": 101.0}, "ωB97M-V in C-PCM against ωB97M-V": {"on_each_member's_sign": {"agree": 3, "disagree": 0}, "on_each_pair's_order": {"agree": 2, "disagree": 0, "too_close_to_tell": 1}, "mean_difference": 5.83, "mean_absolute_difference_as_percent_of_the_mean_size": 6.5, "mean_absolute_difference_in_changes_between_members_as_percent_of_their_mean_size": 33.3}}}, {"quantity": "the path's highest free energy above the separate reactants at 25 °C, in kJ/mol", "methods_and_checks": ["Each cluster is a free molecule, whose name gives the bond that breaks after a dash, or as atoms 1 and 2 of its SMILES, and one step's rate isn't a film's etch rate. The functionals' values are def2-TZVPD single points by PySCF 2.15.1, in SMD water unless another continuum is named, on B3LYP-D4's structures, which a learned potential proposed, and with B3LYP-D4's vibrations. Any CCSD(T) is Psi4 1.11's DLPNO, with MP2's correction to the basis limit and ωB97M-V's solvation. The separate reactants are the cluster alone, and the etchant with its waters, each at 1 mol/L but for water, which is pure. Every method's barrier is along the path whose top is the lowest found by ωB97M-V, though it may start from a minimum beside that path, and every method's highest free energy is on that same path, which needn't be the lowest by the other methods. These calculations missed their check against measurements. ωB97M-V's barriers are 13 kJ/mol (17%) off on average for molecules in water, and order 49 of 53 clearly different pairs rightly, but its differences are about as far off as the measured ones are large. Against films' etch rates it's 27 kJ/mol (30%) off for Si, Ge and their compounds, and 44 (54%) too low for metals' oxides. It orders only 24 of 35 clear pairs of films rightly, and wrongly makes nitride faster than silica in dilute HF, and Ge slower than Si in H₂O₂."], "members": [{"member": "SiH₃–OH", "ωB97M-V": 94.6, "PBE0-D3(BJ)": 85.6, "r²SCAN-D4": 79.4, "LC-ωPBE-D3(BJ)": 90.5, "CCSD(T)": 108.4, "ωB97M-V in C-PCM": 101.2}, {"member": "SiH(GeH₃)₂–OH", "ωB97M-V": 90.1, "PBE0-D3(BJ)": 82.4, "r²SCAN-D4": 76.9, "LC-ωPBE-D3(BJ)": 96.3, "ωB97M-V in C-PCM": 97.3}, {"member": "Si(GeH₃)₃–OH", "ωB97M-V": 84.1, "PBE0-D3(BJ)": 79.2, "r²SCAN-D4": 72.4, "LC-ωPBE-D3(BJ)": 90.6, "ωB97M-V in C-PCM": 87.8}], "agreement": {"margin": 4.0, "all methods": {"on_each_member's_sign": {"agree": 3, "disagree": 0}, "on_each_pair's_order": {"agree": 0, "disagree": 1, "too_close_to_tell": 2}}, "PBE0-D3(BJ) against ωB97M-V": {"on_each_member's_sign": {"agree": 3, "disagree": 0}, "on_each_pair's_order": {"agree": 1, "disagree": 0, "too_close_to_tell": 2}, "mean_difference": -7.2, "mean_absolute_difference_as_percent_of_the_mean_size": 8.0, "mean_absolute_difference_in_changes_between_members_as_percent_of_their_mean_size": 39.0}, "r²SCAN-D4 against ωB97M-V": {"on_each_member's_sign": {"agree": 3, "disagree": 0}, "on_each_pair's_order": {"agree": 2, "disagree": 0, "too_close_to_tell": 1}, "mean_difference": -13.4, "mean_absolute_difference_as_percent_of_the_mean_size": 14.9, "mean_absolute_difference_in_changes_between_members_as_percent_of_their_mean_size": 33.3}, "LC-ωPBE-D3(BJ) against ωB97M-V": {"on_each_member's_sign": {"agree": 3, "disagree": 0}, "on_each_pair's_order": {"agree": 1, "disagree": 1, "too_close_to_tell": 1}, "mean_difference": 2.87, "mean_absolute_difference_as_percent_of_the_mean_size": 6.2, "mean_absolute_difference_in_changes_between_members_as_percent_of_their_mean_size": 101.0}, "ωB97M-V in C-PCM against ωB97M-V": {"on_each_member's_sign": {"agree": 3, "disagree": 0}, "on_each_pair's_order": {"agree": 2, "disagree": 0, "too_close_to_tell": 1}, "mean_difference": 5.83, "mean_absolute_difference_as_percent_of_the_mean_size": 6.5, "mean_absolute_difference_in_changes_between_members_as_percent_of_their_mean_size": 33.3}}}]}